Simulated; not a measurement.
{"formula": "Nb12Bi3Sb", "space_group": "Pmmm", "property": "Bader charges", "method": {"name": "r²SCAN, with Bader's analysis of the density", "program": "our DFT code", "known_error": "In our tests on over 100 crystals, our DFT code's and VASP's mean charges of an element differed by 0.01 e in the median, and by about 0.3 e at most, in perchlorates, where our DFT code's match a calculation with all the electrons."}, "notes": ["A Bader charge is not an oxidation state: in a salt it's usually smaller, and in an alloy it also counts how the atoms share the space.", "Our own script averages the atoms' charges, and gives any maximum of the density on a bond between two like atoms of a non-metal or metalloid to those atoms.", "Electrons between the atoms, as in an electride, count as an atom's unless the density has a maximum there.", "The values leave out spin–orbit coupling."], "values": {"mean_charges_e": {"Nb": 0.34, "Bi": -0.98, "Sb": -1.11}, "mean_basin_volumes_Å3": {"Nb": 17.4, "Bi": 24.0, "Sb": 23.4}}, "structure": {"cell": {"a": 5.335, "b": 5.335, "c": 10.673}, "sites": [["Nb", "2m", 0, 0.2498, 0], ["Nb", "2n", 0, 0.2529, 0.5], ["Nb", "2s", 0.5, 0, 0.1253], ["Nb", "2s", 0.5, 0, 0.3767], ["Nb", "4x", 0.2518, 0.5, 0.2531], ["Bi", "1f", 0.5, 0.5, 0], ["Bi", "2q", 0, 0, 0.2503], ["Sb", "1h", 0.5, 0.5, 0.5]], "relaxed_in": "r²SCAN", "starting_structure": "a guess, made by putting other elements into another crystal's structure, and relaxing or resizing it with learned potentials"}, "ground_state": {"method": "r²SCAN", "program": "our DFT code", "energy_above_hull_meV_per_atom": 1, "magnetic_order": "none"}, "run_times": {"this_property": ["Our DFT code, r²SCAN single point with Bader charges (16 atoms, 294 k-points): 18 s on 16 vCPUs (AMD EPYC)."]}}